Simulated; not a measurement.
{"reaction": "MoOCl4 + GeH4 → MoH(O)Cl3 + GeH3Cl", "what": "Exchange of ligands in the gas: Cl on Mo changes places with H on the Ge of GeH4.", "about": "One reaction of two uncharged molecules in the gas. The first is a precursor for atomic layer or chemical vapour deposition, a fragment of one or the product of its earlier exchanges, and the other a co-reactant, etchant, by-product or radical that it may meet. Such reactions run where doses overlap, and are only analogues of those on a surface. The reaction was listed by rule, so the same pair may react faster in another way, and its molecules may never have been made. Each is taken as a monomer, though some, such as BH3 and many of Al's, dimerise. Formulas show which atoms are joined, and no multiple bonds.", "method": {"program": "PySCF 2.15.1, in Gaussian basis sets with density fitting. Elements beyond Kr have scalar-relativistic core potentials, and lighter ones no relativity.", "search": "The learned potential OrbMol-v2 searched each molecule's shapes, conformers and spins. It sought the path from random guesses with the bonds half made, and by drawing the free molecules together, and followed each saddle down on both sides. Isomers of one complex are taken to interconvert freely.", "structures": "The lowest few forms of each molecule and the lowest path's saddles were relaxed in ωB97X-D3(BJ), in def2-TZVP with def2-SVP on C and H. So were that path's intermediates, and the reactants' complex and the deepest one where the potential binds them by over 34 kJ/mol, in one whole spin. That functional also gave the harmonic vibrations (by finite differences), the dipoles, the Mayer bond orders and the Hirshfeld charges, whose free atoms are spherical, spin-restricted Hartree–Fock ones.", "energies": "Single points on those structures in def2-TZVPD, with no counterpoise correction. ωB97M-V is the main method, and each molecule has the spin that is lowest in it. Open shells are unrestricted, and so is a singlet saddle, pair's complex or molecule with a partly filled d shell, where ωB97X-D3(BJ) finds that lower. Those states were tested for stability only in that functional, from which the others start. The d⁰ molecules of Cr, Ru and Os were tested too, unless a doubt says otherwise, but are taken as open shells only where all four functionals prefer that by 8 kJ/mol or more, since exact exchange favours it. Other singlet molecules are restricted and untested. r²SCAN has no exact exchange, and usually puts barriers too low. Spin–orbit coupling is left out, but for the levels of free O, OH and halogen atoms, which are from separate first-order PBE0 runs in our DFT code.", "CCSD(T)": "On restricted Hartree–Fock orbitals with a frozen core, in def2-TZVPP, plus MP2's change on going to def2-QZVPP. It isn't extrapolated to a complete basis. Transition metals' outer s and p shells, and the d shells of Ga to Br and In to I, are correlated in these valence bases with no counterpoise correction, which overbinds their saddles and complexes (by up to 26 kJ/mol, or 39%, in a few tests in MP2).", "thermal_terms": "Ideal gases at 1 bar, of rigid rotors with unscaled harmonic vibrations, each in one conformer. The entropy of modes under about 100 cm⁻¹ is damped by Grimme's formula. All the methods share these terms.", "rates": "Transition-state theory from the free reactants over each saddle, with Eckart's tunnelling. That is in series with their meeting, as hard spheres 5 Å across, and with the products' parting, by detailed balance with such a meeting (or for a single product, with its falling apart at kT/h). They're forward rates, in the limit of high pressure, with any complex in a steady state. An error of 10 kJ/mol changes one eightfold at 300 °C. The shared entropies' error can be tenfold too, and isn't in the spread."}, "known_errors": ["Against measurements on small molecules, ωB97M-V missed three of our five marks. Its reaction enthalpies are off by 7 kJ/mol on average (8%) in 27 cases with no transition metal, which passed, and by 20 (24%) in 14 with one, which missed. Its 16 rates of abstraction are off threefold on average, which passed. Its 12 other rates are off twentyfold, and their changes between like cases by 106%, which missed. The worst are its only two of transition metals: Ti(NMe2)4 with NH3 is ten million times too slow, for no known reason, and Fe(CO)4 with H2, which changes spin, 20,000 times too fast. Its 20 activation energies are off by 7 kJ/mol (42%), which missed. In that order CCSD(T), which lacks that Ti case, is off by 6%, 16%, elevenfold, eightfold and 21%. Four more cases have no calculated rate. Nearly all the rates are of silanes and germanes, and none is of Mo, W, Ru, Rh or Ir, nor of an exchange between centres, a silylation, an addition to an oxo or a transfer of O.", "In 47 random cases with a rate, most of them small, a separate search from other random starts gave one over ten times higher in 1 (2%), by 300,000 times, and over ten times lower in 2.", "DFT refines only the potential's lowest saddle for a stage, unless that fails. "], "molecules": {"MoOCl4": {"spin": "singlet", "reacting_bonds": ["Mo–Cl 2.27 Å, order 1.09"], "charges_e": ["Mo +0.82"], "dipole_D": 0.01, "symmetry_number": 4}, "GeH4": {"spin": "singlet", "reacting_bonds": ["Ge–H 1.53 Å, order 0.96"], "charges_e": ["Ge +0.24"], "dipole_D": 0.0, "symmetry_number": 12}, "MoH(O)Cl3": {"spin": "singlet", "reacting_bonds": ["Mo–H 1.66 Å, order 0.90"], "charges_e": ["Mo +0.76"], "dipole_D": 0.32, "symmetry_number": 1}, "GeH3Cl": {"spin": "singlet", "reacting_bonds": ["Ge–Cl 2.15 Å, order 1.01"], "charges_e": ["Ge +0.33"], "dipole_D": 2.04, "symmetry_number": 3}}, "reaction_enthalpy_at_298_K_kJ_mol": {"ωB97M-V": -25.5, "PW6B95-D3(BJ)": -11.0, "PBE0-D3(BJ)": -12.7, "r²SCAN-D4": 3.1, "CCSD(T)": -14.6, "range": "28.6 kJ/mol, 214% of their mean size", "signs": "differ"}, "of_which_zero_point_kJ_mol": 4.2, "reaction_entropy_at_298_K_J_mol_K": 32.1, "ωB97M-V_reaction_free_energy_at_1_bar_kJ_mol": {"100 °C": -37.6, "200 °C": -40.9, "300 °C": -44.3, "400 °C": -47.6}, "paths": [{"whole_spin": "singlet", "tries": 192, "path": "The lowest found. A lower one may exist.", "stages": [{"saddle_between": "the reactants' complex and the products' complex, by descents in DFT", "imaginary_mode_cm-1": "209i", "enthalpy_over_the_free_reactants_at_298_K_kJ_mol": {"ωB97M-V": 85.1, "PW6B95-D3(BJ)": 81.6, "PBE0-D3(BJ)": 83.0, "r²SCAN-D4": 92.8, "CCSD(T)": 83.4, "range": "11.2 kJ/mol, 13% of their mean size", "signs": "agree"}, "of_which_zero_point_kJ_mol": 6.2, "entropy_at_298_K_J_mol_K": -139.6, "parting": ["Mo–Cl 2.57 Å, order 0.63", "Ge–H 1.74 Å, order 0.35"], "forming": ["Mo–H 1.77 Å, order 0.53", "Ge–Cl 2.59 Å, order 0.38"], "other_bonds_between_the_two": ["Mo–Ge 3.19 Å, order 0.22"], "charge_on_the_first_reactants_atoms_e": -0.12, "structure_Å": "Mo 0.00 0.00 0.00; Cl 0.57 0.70 2.08; Cl 1.98 -0.42 -0.94; Cl -1.34 0.02 -1.87; Cl 0.44 2.46 -0.62; O -0.53 -1.47 0.49; Ge -2.06 2.44 0.07; H -2.20 3.08 -1.30; H -3.38 1.67 0.35; H -1.42 0.90 0.57; H -1.69 3.31 1.27"}]}], "rates": {"°C": [100, 200, 300, 400], "log10_rate_constant_cm3_per_molecule_and_s": {"ωB97M-V": [-25.7, -23.0, -21.2, -20.0], "PW6B95-D3(BJ)": [-25.2, -22.6, -20.9, -19.7], "PBE0-D3(BJ)": [-25.4, -22.8, -21.0, -19.8], "r²SCAN-D4": [-26.7, -23.9, -21.9, -20.6], "CCSD(T)": [-25.4, -22.8, -21.1, -19.9], "range": [1.5, 1.3, 1.0, 0.9]}, "ωB97M-V_log10_chance_per_collision": [-16.1, -13.5, -11.8, -10.6], "ωB97M-V_limited_at_300_°C_by": "a saddle", "ωB97M-V_tunnelling_factor_at_the_highest_saddle": [1.0, 1.0, 1.0, 1.0]}, "run_times": ["search over shapes, conformers and spins, with the learned potential OrbMol-v2, 4 runs (5 to 6 atoms): 10 to 31 s each on 4 vCPUs (AMD EPYC, Intel Xeon).", "ωB97X-D3(BJ) relaxations and vibrations, and single points in four functionals, in PySCF, 2 runs (6 atoms): 203 to 326 s each on 8 vCPUs (AMD EPYC).", "ωB97X-D3(BJ) relaxations and vibrations, and single points in four functionals, in PySCF, 2 runs (5 atoms): 24 to 82 s each on 4 vCPUs (AMD EPYC).", "search for a reaction's path, with the learned potential OrbMol-v2, 2 runs (11 atoms): 326 to 598 s each on 16 vCPUs (AMD EPYC).", "ωB97X-D3(BJ) saddle search and vibrations, and single points in four functionals, in PySCF (11 atoms): 3,426 s on 8 vCPUs (AMD EPYC).", "CCSD(T) in a triple-zeta basis, and MP2 in that and a quadruple-zeta one, in PySCF (11 atoms): 2,802 s on 32 vCPUs (AMD EPYC).", "CCSD(T) in a triple-zeta basis, and MP2 in that and a quadruple-zeta one, in PySCF, 2 runs (6 atoms): 295 to 504 s each on 8 vCPUs (AMD EPYC).", "CCSD(T) in a triple-zeta basis, and MP2 in that and a quadruple-zeta one, in PySCF, 2 runs (5 atoms): 41 to 44 s each on 4 vCPUs (AMD EPYC)."]}